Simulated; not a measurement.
{"material": "Pm-3m VRh₃(110) on F-43m GaP(110)", "family": "metals on semiconductors and insulators", "design": {"substrate": "GaP", "film": "VRh3", "fit": 1}, "method": "One abrupt interface between two stoichiometric slabs in vacuum, at 0 K, with the film strained to the substrate. Indices are on the axes of each space group's standard setting. Each crystal was relaxed beforehand in r²SCAN+rVV10 in VASP. The learned potential PET-MAD ranked its faces and endings, and with D3 chose the arrangement, and but for magnetic metals and some other magnets set the film's thinning and inner displacements and each slab's far face, which DFT holds as they are. r²SCAN+rVV10 in our DFT code (PAW, 480 eV, dipole correction) relaxed up to 6 Å on each side of the interface, and the same atoms of each slab alone, for up to three pairs of endings. The values are those of the pair with the highest work of separation less the cost of its two cuts, which is the potential's less what the bare slabs gain in DFT. Band edges are those of the unstrained bulk crystals in HSE06, plus any spin–orbit shift from r²SCAN in VASP, lined up by the atoms' potentials in each slab's middle, and followed to the interface along any field there.", "check_against_measurements": {"summary": "The barriers were compared with published measurements on 249 pairs, whatever face was measured and with a pair's two barriers related by its measured gap, and were 0.45 eV off for electrons and 0.53 for holes (root mean square), with the largest misses on wide gaps. Their differences between two substrates under one metal beat predicting none, though for electrons only narrowly without the gaps of over 5 eV, but those between two metals on one substrate didn't: they were 0.44 eV off against 0.38, though 70% of those measured at 0.2 eV or more had the right sign. The works were compared with those of 62 pairs, mostly from liquid drops on ceramics or glass and then raised by 28% (the median by which the solid metals' calculated surface energies exceed their liquids' measured surface tensions), and were 0.76 J/m² too high on average, most of all on nitrides, SiC and diamond, and their differences were worse than predicting none (1.04 against 0.54 J/m²). The dipole is unchecked. Where two metals' barriers were calculated to differ by 0.65 eV or more, the measured difference was typically a third of that, so a ranking of metals is the calculation's, and may not hold in real contacts. The 25 electron barriers that were calculated at 0.6 eV or less, with 1.5 eV or more for holes, were 0.5 eV too low on average. About a fifth of the library was added after this comparison: most of its magnets, ordered alloys and semimetals, every crystal of over 24 atoms, and those with Pr, Nd or a noble gas. Eleven electron barriers with those metals, seven of them Cr's, were then 0.77 eV off, or 0.43 without Cr on BN, which was 2.2 eV too low. Three more were stopped unfinished.", "properties": {"electron barrier": {"bar": "missed, with an error in a change of substrate of 0.63 eV, against a bar of 0.40 and 1.31 for predicting no change", "least_change_taken_as_resolved": "0.65 eV"}, "hole barrier": {"bar": "missed, with an error in a change of substrate of 0.80 eV, against a bar of 0.40 and 1.71 for predicting no change", "least_change_taken_as_resolved": "0.8 eV"}}, "failed": {"a barrier's change between two metals on one substrate": "an error of 0.44 eV, against a bar of 0.40 and 0.38 for predicting no change", "work of separation": "an error in a change of 1.04 J/m², against a bar of 0.45 and 0.54 for predicting no change"}}, "known_limit": "Against measurements of liquid metals on crystals with a gap, this method's works of separation did worse than predicting no change. They are those of ideal, clean faces, and can be many times the measured ones, above all on diamond, SiC and nitrides. Our DFT code often warns that a k-mesh, which is shifted off Γ, lacks the crystal's symmetry. For 107 bulk crystals with that warning, the HSE06 gaps were within 0.1 eV of VASP's. Its effect on the slabs is untested.", "warnings": ["Nothing tests how far the two crystals would react in time, or whether this interface could be grown. Other faces, endings or oxygen contents can give very different values."], "caution": "Some of these results are doubtful; see the notes after them.", "substrate": {"formula": "GaP", "space_group": "F-43m", "lattice_lengths_A": [5.434, 5.434, 5.434], "face": "(110)", "cells_in_the_ending": 1, "outer_planes_before_relaxing": "GaP, GaP at 1.9 Å", "on_the_relaxed_bare_face": "each element's outermost atom lies at a depth of 0.0 Å for P and 0.6 Å for Ga", "hse06_gap_eV": 2.21, "r2scan_rvv10_gap_without_spin_orbit_coupling_eV": 1.79, "spin_orbit_coupling_included": true, "bare_ionisation_energy_eV": 5.75, "bare_electron_affinity_eV": 3.54}, "film": {"formula": "VRh3", "space_group": "Pm-3m", "lattice_lengths_A": [3.769, 3.769, 3.769], "face": "(110)", "cells_in_the_ending": 1, "outer_planes_before_relaxing": "Rh, VRh at 1.3 Å, Rh₂ at 2.7 Å (the cut goes through a plane of Rh₂, and leaves it partly filled, with Rh)", "on_the_relaxed_bare_face": "each element's outermost atom lies at a depth of 0.0 Å for Rh and 1.3 Å for V", "note": "The lattice lengths are the unstrained crystal's, and the bare levels the strained film's.", "bare_work_function_eV": 4.16}, "fit": "1 cell of VRh₃(110) on 1 of GaP(110), with [001] along [1-10], in 20.9 Å² and 40 atoms; the film is strained by +1.9% and +1.9% in the plane and −0.9% along its normal", "values": {"electron_barrier_eV": 1.69, "hole_barrier_eV": 0.52, "work_of_separation_J_per_m2": 3.66, "shortest_distance_across_A": 2.25, "interface_dipole_eV": -1.07}, "standard_errors": {}, "definitions": {"electron_barrier_eV": "The substrate's conduction edge less the Fermi level.", "hole_barrier_eV": "The Fermi level less the substrate's valence edge.", "work_of_separation_J_per_m2": "The energy to part the interface into two relaxed slabs, with the film still strained.", "shortest_distance_across_A": "The shortest distance between an atom of the substrate and one of the film.", "interface_dipole_eV": "How far joining raises the film's levels against the substrate's, from where a common vacuum level puts them."}, "search": ["the learned potential PET-MAD, with D3's dispersion, relaxed 32 placings of 3 pairs of endings, and has a work of separation of 3.70 J/m² for this one", "GaP ends, before relaxing and in one cell of its face, in GaP, GaP at 1.9 Å", "VRh₃ ends, before relaxing and in one cell of its face, in Rh, VRh at 1.3 Å, Rh₂ at 2.7 Å (the cut goes through a plane of Rh₂, and leaves it partly filled, with Rh)"], "other_endings": ["in the same DFT with VRh₃ ending in Rh₂, VRh at 1.3 Å, Rh₂ at 2.7 Å, which ranks 0.26 J/m² behind: electron barrier 1.27 eV, hole barrier 0.94 eV, dipole −0.50 eV and work of separation 3.22 J/m², with a bare work function of 4.31 eV for VRh₃ and Rh–P nearest across (its joined cell's furthest atom, of Ga, moved 1.00 Å; less sure, for the start of a reaction or of mixing)", "in the same DFT with VRh₃ ending in VRh, Rh₂ at 1.3 Å, VRh at 2.7 Å, which ranks 0.47 J/m² behind: electron barrier 1.17 eV, hole barrier 1.04 eV, dipole −0.36 eV and work of separation 3.00 J/m², with a bare work function of 4.35 eV for VRh₃ and Rh–P nearest across (its joined cell's furthest atom, of Ga, moved 1.08 Å)"], "bonding": "shortest distance across 2.25 Å (Rh–P, the film's atom first); contacts within 1.17 times their covalent radii and 0.7 Å of both atoms' shortest: Rh–P 23.9 per nm² at 2.25–2.46 Å, Rh–Ga 14.4 per nm² at 2.50–2.55 Å, V–P 9.6 per nm² at 2.65 Å", "structure": {"cell_A": [[3.843, 0.0, 0.0], [0.0, 5.434, 0.0], [0.0, 0.0, 44.8]], "symbols": "Ga P Ga P Ga P Ga P Ga P Ga P Ga P Ga P Ga P Ga P Rh V Rh Rh Rh V Rh Rh Rh V Rh Rh Rh V Rh Rh Rh V Rh Rh", "substrate_atoms": 20, "positions_from_the_learned_potential_A": [[1.92, 2.34, 7.43], [3.84, 1.2, 6.83], [3.84, 0.0, 8.88], [1.92, 4.08, 8.96], [1.92, 2.7, 10.89], [3.84, 1.34, 10.86], [0.0, 0.0, 12.79], [1.92, 4.08, 12.79], [1.92, 2.72, 14.71], [0.0, 1.36, 14.71], [0.0, 0.0, 16.63], [1.92, 4.08, 16.63], [1.92, 2.72, 18.56], [0.0, 1.36, 18.56], [3.84, 0.03, 20.54], [1.92, 4.1, 20.41], [1.92, 2.75, 22.32], [3.84, 1.34, 22.59], [1.93, 4.71, 23.81], [0.0, 2.86, 25.49], [0.01, 0.87, 37.97], [1.93, 1.41, 36.72], [1.93, 4.22, 36.86], [0.0, 2.77, 35.68], [0.0, 5.43, 35.54], [1.93, 4.11, 34.34], [1.93, 1.41, 34.24], [0.0, 0.06, 32.95], [0.0, 2.78, 32.99], [1.93, 1.41, 31.66], [1.93, 4.13, 31.66], [0.0, 2.75, 30.38], [0.0, 0.02, 30.3], [1.93, 4.14, 29.08], [1.93, 1.41, 29.02], [0.01, 0.09, 27.61], [0.0, 2.8, 27.75], [1.92, 1.34, 26.53], [1.92, 4.06, 26.21], [0.01, 0.59, 24.89]], "relaxed_positions_A": [[1.92, 2.34, 7.43], [3.84, 1.2, 6.83], [3.84, 0.0, 8.88], [1.92, 4.08, 8.96], [1.92, 2.7, 10.89], [3.84, 1.34, 10.86], [0.0, 0.0, 12.79], [1.92, 4.08, 12.79], [1.92, 2.72, 14.71], [0.0, 1.36, 14.71], [0.0, 0.0, 16.63], [1.92, 4.08, 16.63], [1.92, 2.72, 18.56], [0.0, 1.36, 18.56], [3.84, 0.04, 20.55], [1.92, 4.1, 20.42], [1.92, 2.76, 22.34], [3.84, 1.35, 22.61], [1.92, 4.73, 23.85], [0.0, 2.84, 25.55], [0.01, 0.83, 38.03], [1.93, 1.36, 36.78], [1.92, 4.17, 36.92], [0.0, 2.72, 35.74], [0.0, 5.38, 35.6], [1.93, 4.06, 34.4], [1.92, 1.36, 34.29], [0.0, 0.01, 33.0], [0.0, 2.73, 33.04], [1.92, 1.36, 31.72], [1.92, 4.08, 31.72], [0.0, 2.71, 30.43], [0.0, -0.02, 30.35], [1.92, 4.09, 29.13], [1.92, 1.36, 29.07], [0.0, 0.06, 27.64], [0.0, 2.73, 27.8], [1.92, 1.32, 26.56], [1.92, 4.04, 26.25], [0.0, 0.57, 24.94]], "largest_force_eV_per_A": 0.02}, "notes_on_the_results": {"warnings": ["The joined cell has rearranged, moving an atom of P in GaP by 2.6 Å, and another search could end elsewhere.", "The crystals have begun to react or mix, and the values include that. These atoms have lost at least half of their shortest bonds to their own crystal, and are bonded to the other: 1 Ga of GaP (from P to Rh) and 1 P of GaP (from Ga to Rh)."]}, "run_times": ["structure search with the learned potential PET-MAD and D3 (40 atoms): 192 s on 16 vCPUs (Intel Xeon).", "r²SCAN+rVV10 potentials and edges of a bulk crystal in our DFT code (2 atoms): 3 s on 16 vCPUs (AMD EPYC).", "HSE06 band edges of a bulk crystal in our DFT code (2 atoms): 8 s on 16 vCPUs (Intel Xeon).", "r²SCAN+rVV10 relaxation of a slab in our DFT code, 7 runs (20 to 40 atoms): 16 to 150 s each on 16 vCPUs (AMD EPYC, Intel Xeon).", "r²SCAN+rVV10 single point of a slab in our DFT code, 7 runs (20 to 40 atoms): 17 to 87 s each on 16 vCPUs (Intel Xeon)."]}